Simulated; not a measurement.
{"series": "Wet etching by F⁻, with 3 further water molecules: M(OH)₂F–OM(OH)₃", "what_changes": "the element M", "about": "These values are gathered from the members' own records, and the series may have further members that aren't given here. A pair of members is compared in the methods that have both. The methods disagree on it if two put it in opposite orders, each by more than any stated margin, and it's otherwise too close to tell if one is within that margin. Signs are counted likewise. A percentage is null where the mean size is within the margin. Agreement between methods doesn't show that they're right.", "quantities": [{"quantity": "the free-energy barrier at 25 °C, in kJ/mol, as the largest rise from the separate reactants, their complex or an intermediate", "methods_and_checks": ["Each cluster is a free molecule, whose name gives the bond that breaks after a dash, or as atoms 1 and 2 of its SMILES, and one step's rate isn't a film's etch rate. The functionals' values are def2-TZVPD single points by PySCF 2.15.1, in SMD water unless another continuum is named, on B3LYP-D4's structures, which a learned potential proposed, and with B3LYP-D4's vibrations. Any CCSD(T) is Psi4 1.11's DLPNO, with MP2's correction to the basis limit and ωB97M-V's solvation. The separate reactants are the cluster alone, and the etchant with its waters, each at 1 mol/L but for water, which is pure. Every method's barrier is along the path whose top is the lowest found by ωB97M-V, though it may start from a minimum beside that path, and every method's highest free energy is on that same path, which needn't be the lowest by the other methods. These calculations missed their check against measurements. ωB97M-V's barriers are 13 kJ/mol (17%) off on average for molecules in water, and order 49 of 53 clearly different pairs rightly, but its differences are about as far off as the measured ones are large. Against films' etch rates it's 27 kJ/mol (30%) off for Si, Ge and their compounds, and 44 (54%) too low for metals' oxides. It orders only 24 of 35 clear pairs of films rightly, and wrongly makes nitride faster than silica in dilute HF, and Ge slower than Si in H₂O₂.", {"for": ["Sn(OH)₂F–OSn(OH)₃", "Ti(OH)₂F–OTi(OH)₃", "Zr(OH)₂F–OZr(OH)₃"], "about": "A metal starts with at most four neighbours here, fewer than it has in many solids, and so may react far more easily than its film. Its levels include its uptake of water, which is taken to be fast, so they aren't like for like with a nonmetal's. It can take up only the case's own few waters, which it shares with any second metal, so it may still have too few."}], "members": [{"member": "Si(OH)₂F–OSi(OH)₃", "note": "Associative.", "ωB97M-V": 65.4, "PBE0-D3(BJ)": 67.9, "r²SCAN-D4": 61.0, "LC-ωPBE-D3(BJ)": 67.1, "CCSD(T)": 65.5, "ωB97M-V in C-PCM": 60.6}, {"member": "Sn(OH)₂F–OSn(OH)₃", "note": "Binding first.", "ωB97M-V": 51.9, "PBE0-D3(BJ)": 50.5, "r²SCAN-D4": 55.6, "LC-ωPBE-D3(BJ)": 54.7, "ωB97M-V in C-PCM": 52.0}, {"member": "Ti(OH)₂F–OTi(OH)₃", "note": "Binding first.", "ωB97M-V": 46.2, "PBE0-D3(BJ)": 41.9, "r²SCAN-D4": 42.1, "LC-ωPBE-D3(BJ)": 44.3, "ωB97M-V in C-PCM": 47.8}, {"member": "Zr(OH)₂F–OZr(OH)₃", "note": "Binding first.", "ωB97M-V": 56.5, "PBE0-D3(BJ)": 50.8, "r²SCAN-D4": 52.8, "LC-ωPBE-D3(BJ)": 57.5, "ωB97M-V in C-PCM": 68.3}], "agreement": {"margin": 4.0, "all methods": {"on_each_member's_sign": {"agree": 4, "disagree": 0}, "on_each_pair's_order": {"agree": 4, "disagree": 1, "too_close_to_tell": 1}}, "PBE0-D3(BJ) against ωB97M-V": {"on_each_member's_sign": {"agree": 4, "disagree": 0}, "on_each_pair's_order": {"agree": 5, "disagree": 0, "too_close_to_tell": 1}, "mean_difference": -2.23, "mean_absolute_difference_as_percent_of_the_mean_size": 6.3, "mean_absolute_difference_in_changes_between_members_as_percent_of_their_mean_size": 44.2}, "r²SCAN-D4 against ωB97M-V": {"on_each_member's_sign": {"agree": 4, "disagree": 0}, "on_each_pair's_order": {"agree": 5, "disagree": 0, "too_close_to_tell": 1}, "mean_difference": -2.13, "mean_absolute_difference_as_percent_of_the_mean_size": 7.2, "mean_absolute_difference_in_changes_between_members_as_percent_of_their_mean_size": 39.7}, "LC-ωPBE-D3(BJ) against ωB97M-V": {"on_each_member's_sign": {"agree": 4, "disagree": 0}, "on_each_pair's_order": {"agree": 5, "disagree": 0, "too_close_to_tell": 1}, "mean_difference": 0.9, "mean_absolute_difference_as_percent_of_the_mean_size": 3.4, "mean_absolute_difference_in_changes_between_members_as_percent_of_their_mean_size": 23.8}, "ωB97M-V in C-PCM against ωB97M-V": {"on_each_member's_sign": {"agree": 4, "disagree": 0}, "on_each_pair's_order": {"agree": 5, "disagree": 1}, "mean_difference": 2.17, "mean_absolute_difference_as_percent_of_the_mean_size": 8.3, "mean_absolute_difference_in_changes_between_members_as_percent_of_their_mean_size": 82.5}}}, {"quantity": "the path's highest free energy above the separate reactants at 25 °C, in kJ/mol", "methods_and_checks": ["Each cluster is a free molecule, whose name gives the bond that breaks after a dash, or as atoms 1 and 2 of its SMILES, and one step's rate isn't a film's etch rate. The functionals' values are def2-TZVPD single points by PySCF 2.15.1, in SMD water unless another continuum is named, on B3LYP-D4's structures, which a learned potential proposed, and with B3LYP-D4's vibrations. Any CCSD(T) is Psi4 1.11's DLPNO, with MP2's correction to the basis limit and ωB97M-V's solvation. The separate reactants are the cluster alone, and the etchant with its waters, each at 1 mol/L but for water, which is pure. Every method's barrier is along the path whose top is the lowest found by ωB97M-V, though it may start from a minimum beside that path, and every method's highest free energy is on that same path, which needn't be the lowest by the other methods. These calculations missed their check against measurements. ωB97M-V's barriers are 13 kJ/mol (17%) off on average for molecules in water, and order 49 of 53 clearly different pairs rightly, but its differences are about as far off as the measured ones are large. Against films' etch rates it's 27 kJ/mol (30%) off for Si, Ge and their compounds, and 44 (54%) too low for metals' oxides. It orders only 24 of 35 clear pairs of films rightly, and wrongly makes nitride faster than silica in dilute HF, and Ge slower than Si in H₂O₂.", {"for": ["Sn(OH)₂F–OSn(OH)₃", "Ti(OH)₂F–OTi(OH)₃", "Zr(OH)₂F–OZr(OH)₃"], "about": "A metal starts with at most four neighbours here, fewer than it has in many solids, and so may react far more easily than its film. Its levels include its uptake of water, which is taken to be fast, so they aren't like for like with a nonmetal's. It can take up only the case's own few waters, which it shares with any second metal, so it may still have too few."}], "members": [{"member": "Si(OH)₂F–OSi(OH)₃", "ωB97M-V": 52.2, "PBE0-D3(BJ)": 51.1, "r²SCAN-D4": 40.2, "LC-ωPBE-D3(BJ)": 62.9, "CCSD(T)": 56.1, "ωB97M-V in C-PCM": 43.7}, {"member": "Sn(OH)₂F–OSn(OH)₃", "ωB97M-V": -81.4, "PBE0-D3(BJ)": -64.3, "r²SCAN-D4": -93.2, "LC-ωPBE-D3(BJ)": -74.6, "ωB97M-V in C-PCM": -104.4}, {"member": "Ti(OH)₂F–OTi(OH)₃", "ωB97M-V": 11.9, "PBE0-D3(BJ)": 19.3, "r²SCAN-D4": 2.1, "LC-ωPBE-D3(BJ)": 20.6, "ωB97M-V in C-PCM": -3.4}, {"member": "Zr(OH)₂F–OZr(OH)₃", "ωB97M-V": -45.3, "PBE0-D3(BJ)": -22.9, "r²SCAN-D4": -44.8, "LC-ωPBE-D3(BJ)": -39.3, "ωB97M-V in C-PCM": -95.3}], "agreement": {"margin": 4.0, "all methods": {"on_each_member's_sign": {"agree": 3, "disagree": 0, "too_close_to_tell": 1}, "on_each_pair's_order": {"agree": 6, "disagree": 0}}, "PBE0-D3(BJ) against ωB97M-V": {"on_each_member's_sign": {"agree": 4, "disagree": 0}, "on_each_pair's_order": {"agree": 6, "disagree": 0}, "mean_difference": 11.5, "mean_absolute_difference_as_percent_of_the_mean_size": 25.2, "mean_absolute_difference_in_changes_between_members_as_percent_of_their_mean_size": 17.5}, "r²SCAN-D4 against ωB97M-V": {"on_each_member's_sign": {"agree": 3, "disagree": 0, "too_close_to_tell": 1}, "on_each_pair's_order": {"agree": 6, "disagree": 0}, "mean_difference": -8.27, "mean_absolute_difference_as_percent_of_the_mean_size": 17.9, "mean_absolute_difference_in_changes_between_members_as_percent_of_their_mean_size": 8.6}, "LC-ωPBE-D3(BJ) against ωB97M-V": {"on_each_member's_sign": {"agree": 4, "disagree": 0}, "on_each_pair's_order": {"agree": 6, "disagree": 0}, "mean_difference": 8.05, "mean_absolute_difference_as_percent_of_the_mean_size": 16.9, "mean_absolute_difference_in_changes_between_members_as_percent_of_their_mean_size": 3.5}, "ωB97M-V in C-PCM against ωB97M-V": {"on_each_member's_sign": {"agree": 3, "disagree": 0, "too_close_to_tell": 1}, "on_each_pair's_order": {"agree": 6, "disagree": 0}, "mean_difference": -24.2, "mean_absolute_difference_as_percent_of_the_mean_size": 50.7, "mean_absolute_difference_in_changes_between_members_as_percent_of_their_mean_size": 28.9}}}]}